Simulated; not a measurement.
{"material": "P-6m2 TaN(10-10) on Ia-3 In₂O₃(110)", "family": "metals on semiconductors and insulators", "design": {"substrate": "In2O3", "film": "TaN P-6m2", "fit": 1}, "method": "One abrupt interface between two stoichiometric slabs in vacuum, at 0 K, with the film strained to the substrate. Indices are on the axes of each space group's standard setting. Each crystal was relaxed beforehand in r²SCAN+rVV10 in VASP. The learned potential PET-MAD ranked its faces and endings, and with D3 chose the arrangement, and but for magnetic metals and some other magnets set the film's thinning and inner displacements and each slab's far face, which DFT holds as they are. r²SCAN+rVV10 in our DFT code (PAW, 480 eV, dipole correction) relaxed up to 6 Å on each side of the interface, and the same atoms of each slab alone, for up to three pairs of endings. The values are those of the pair with the highest work of separation less the cost of its two cuts, which is the potential's less what the bare slabs gain in DFT. Band edges are those of the unstrained bulk crystals in HSE06, plus any spin–orbit shift from r²SCAN in VASP, lined up by the atoms' potentials in each slab's middle, and followed to the interface along any field there.", "check_against_measurements": {"summary": "The barriers were compared with published measurements on 249 pairs, whatever face was measured and with a pair's two barriers related by its measured gap, and were 0.45 eV off for electrons and 0.53 for holes (root mean square), with the largest misses on wide gaps. Their differences between two substrates under one metal beat predicting none, though for electrons only narrowly without the gaps of over 5 eV, but those between two metals on one substrate didn't: they were 0.44 eV off against 0.38, though 70% of those measured at 0.2 eV or more had the right sign. The works were compared with those of 62 pairs, mostly from liquid drops on ceramics or glass and then raised by 28% (the median by which the solid metals' calculated surface energies exceed their liquids' measured surface tensions), and were 0.76 J/m² too high on average, most of all on nitrides, SiC and diamond, and their differences were worse than predicting none (1.04 against 0.54 J/m²). The dipole is unchecked. Where two metals' barriers were calculated to differ by 0.65 eV or more, the measured difference was typically a third of that, so a ranking of metals is the calculation's, and may not hold in real contacts. The 25 electron barriers that were calculated at 0.6 eV or less, with 1.5 eV or more for holes, were 0.5 eV too low on average. About a fifth of the library was added after this comparison: most of its magnets, ordered alloys and semimetals, every crystal of over 24 atoms, and those with Pr, Nd or a noble gas. Eleven electron barriers with those metals, seven of them Cr's, were then 0.77 eV off, or 0.43 without Cr on BN, which was 2.2 eV too low. Three more were stopped unfinished.", "properties": {"electron barrier": {"bar": "missed, with an error in a change of substrate of 0.63 eV, against a bar of 0.40 and 1.31 for predicting no change", "least_change_taken_as_resolved": "0.65 eV"}, "hole barrier": {"bar": "missed, with an error in a change of substrate of 0.80 eV, against a bar of 0.40 and 1.71 for predicting no change", "least_change_taken_as_resolved": "0.8 eV"}}, "failed": {"a barrier's change between two metals on one substrate": "an error of 0.44 eV, against a bar of 0.40 and 0.38 for predicting no change", "work of separation": "an error in a change of 1.04 J/m², against a bar of 0.45 and 0.54 for predicting no change"}}, "known_limit": "Against measurements of liquid metals on crystals with a gap, this method's works of separation did worse than predicting no change. They are those of ideal, clean faces, and can be many times the measured ones, above all on diamond, SiC and nitrides.", "warnings": ["Only those faces of In₂O₃ that have small cells were tried, so it may have one of lower energy.", "Nothing tests how far the two crystals would react in time, or whether this interface could be grown. Other faces, endings or oxygen contents can give very different values."], "caution": "Some of these results are doubtful; see the notes after them.", "substrate": {"formula": "In2O3", "space_group": "Ia-3", "lattice_lengths_A": [10.15, 10.15, 10.15], "face": "(110)", "cells_in_the_ending": 1, "outer_planes_before_relaxing": "In₃O₃, InO₃ at 0.4 Å, InO₃ at 1.8 Å, In₃O₂ at 2.1 Å", "on_the_relaxed_bare_face": "each element's outermost atom lies at a depth of 0.0 Å for O and 0.2 Å for In", "hse06_gap_eV": 2.6, "r2scan_rvv10_gap_without_spin_orbit_coupling_eV": 1.61, "spin_orbit_coupling_included": true, "bare_ionisation_energy_eV": 7.11, "bare_electron_affinity_eV": 4.51}, "film": {"formula": "TaN", "space_group": "P-6m2", "lattice_lengths_A": [2.931, 2.931, 2.881], "face": "(10-10)", "cells_in_the_ending": 1, "outer_planes_before_relaxing": "N, Ta at 0.8 Å, N at 2.5 Å", "on_the_relaxed_bare_face": "each element's outermost atom lies at a depth of 0.0 Å for N and 0.6 Å for Ta", "note": "The lattice lengths are the unstrained crystal's, and the bare levels the strained film's.", "bare_work_function_eV": 5.48}, "fit": "9 cells of TaN(10-10) on 1 of In₂O₃(110), with [1-21-9] along [1-1-1], in 72.9 Å² and 210 atoms; the film is strained by +0.0% and −4.1% in the plane and +0.9% along its normal", "values": {"electron_barrier_eV": -0.49, "hole_barrier_eV": 3.1, "work_of_separation_J_per_m2": 1.4, "shortest_distance_across_A": 1.85, "interface_dipole_eV": 1.47}, "standard_errors": {"work_of_separation_J_per_m2": 0.04, "electron_barrier_eV": 0.49, "hole_barrier_eV": 0.49, "interface_dipole_eV": 0.49}, "definitions": {"electron_barrier_eV": "The substrate's conduction edge less the Fermi level.", "hole_barrier_eV": "The Fermi level less the substrate's valence edge.", "work_of_separation_J_per_m2": "The energy to part the interface into two relaxed slabs, with the film still strained.", "shortest_distance_across_A": "The shortest distance between an atom of the substrate and one of the film.", "interface_dipole_eV": "How far joining raises the film's levels against the substrate's, from where a common vacuum level puts them.", "standard_errors": "Rough allowances for tied endings, a field in a slab, charge in r²SCAN's bands or a semimetal's gap on the k-mesh. They aren't statistical, and leave out the method's own error."}, "search": ["the learned potential PET-MAD, with D3's dispersion, relaxed 32 placings of 2 pairs of endings, and has a work of separation of 1.61 J/m² for this one", "In₂O₃ ends, before relaxing and in one cell of its face, in In₃O₃, InO₃ at 0.4 Å, InO₃ at 1.8 Å, In₃O₂ at 2.1 Å", "TaN ends, before relaxing and in one cell of its face, in N, Ta at 0.8 Å, N at 2.5 Å"], "other_endings": ["in the same DFT with In₂O₃ ending in InO₃, In₃O₂ at 0.4 Å, O at 0.6 Å, In₃O₃ at 2.0 Å, which ranks 0.07 J/m² behind: electron barrier −0.54 eV, hole barrier 3.14 eV, dipole +1.48 eV and work of separation 1.32 J/m², with a bare ionisation energy of 7.15 eV for In₂O₃ and Ta–O nearest across (its joined cell's furthest atom, of Ta, moved 1.18 Å; less sure, for charge in r²SCAN's own bands and a negative barrier)", "another pair of endings ties with the first, in this ranking or in the potential's alone, so its values could have come first"], "bonding": "shortest distance across 1.85 Å (Ta–O, the film's atom first); contacts within 1.17 times their covalent radii and 0.7 Å of both atoms' shortest: Ta–O 2.7 per nm² at 1.85–1.93 Å, N–In 1.4 per nm² at 2.32 Å", "structure": {"cell_A": [[8.79, 0.0, 0.0], [-2.93, 8.288, 0.0], [0.0, 0.0, 48.0]], "symbols": "O O In O In In O In O O In O O O In In O O O In O O In O In In O In O O In O O O In In O O O In O O In O In In O In O O In O O O In In O O O In O O In O In In O In O O In O O O In In O O O In O O In O In In O In O O In O O O In In O O O In O O In O In In O In O O In O O O In In O O O In Ta N Ta N Ta N Ta N Ta N Ta N Ta N Ta N Ta N Ta N Ta N Ta N Ta N Ta N Ta N Ta N Ta N Ta N Ta N Ta N Ta N Ta N Ta N Ta N Ta N Ta N Ta N Ta N Ta N Ta N Ta N Ta N Ta N Ta N Ta N Ta N Ta N Ta N Ta N Ta N Ta N Ta N Ta N Ta N Ta N", "substrate_atoms": 120, "positions_from_the_learned_potential_A": [[5.24, 4.04, 7.25], [7.97, 2.08, 7.31], [1.26, 2.32, 7.55], [2.67, 6.65, 7.48], [1.46, 8.29, 7.66], [-1.46, 4.17, 7.67], [3.27, 1.74, 7.48], [4.65, 6.02, 7.84], [-2.01, 6.25, 7.78], [0.71, 4.32, 7.76], [4.57, 2.97, 8.99], [0.42, 7.23, 9.18], [0.98, 1.2, 9.27], [5.42, 0.96, 9.24], [7.53, 1.32, 9.33], [1.67, 5.47, 9.25], [4.9, 7.5, 9.48], [6.7, 3.36, 9.56], [3.73, 4.88, 9.48], [-1.68, 7.34, 9.57], [0.86, 4.14, 10.77], [3.62, 2.29, 10.83], [4.19, 0.14, 10.91], [6.53, 5.86, 11.08], [1.47, 2.06, 11.17], [4.38, 6.21, 11.14], [2.23, 6.55, 11.17], [-1.25, 4.0, 11.39], [8.11, 1.84, 11.4], [-0.83, 8.26, 11.46], [1.66, 5.04, 12.68], [5.01, 7.53, 12.75], [5.01, 0.75, 12.76], [3.89, 4.94, 12.82], [4.2, 2.83, 12.92], [-1.66, 6.97, 12.92], [6.29, 3.24, 13.02], [1.97, 2.9, 13.08], [-0.43, 5.16, 13.08], [7.13, 1.17, 13.16], [-0.69, 8.17, 14.39], [1.97, 6.18, 14.45], [4.2, 6.35, 14.47], [-0.43, 2.22, 14.65], [-1.47, 4.14, 14.71], [4.4, 0.0, 14.71], [6.29, 6.06, 14.78], [1.66, 1.93, 14.95], [3.89, 2.11, 14.97], [6.55, 0.11, 15.04], [-1.27, 7.11, 16.27], [6.29, 3.13, 16.34], [3.89, 5.39, 16.35], [-0.43, 5.05, 16.41], [1.66, 5.46, 16.51], [7.52, 1.31, 16.51], [1.97, 3.35, 16.61], [0.85, 7.53, 16.67], [0.85, 0.76, 16.67], [4.2, 3.25, 16.75], [3.78, 8.29, 17.98], [-2.24, 6.44, 18.04], [7.13, 4.28, 18.06], [3.62, 1.74, 18.24], [4.4, 6.22, 18.3], [1.47, 2.07, 18.3], [-0.69, 2.41, 18.36], [1.66, 8.15, 18.54], [2.24, 5.99, 18.56], [5.01, 4.15, 18.62], [7.52, 0.9, 19.85], [2.08, 3.39, 19.93], [-0.85, 4.9, 19.94], [0.96, 0.79, 20.0], [-1.66, 6.97, 20.1], [4.2, 2.83, 20.1], [0.43, 7.38, 20.19], [4.9, 7.04, 20.25], [5.43, 1.02, 20.26], [1.27, 5.32, 20.34], [5.17, 4.03, 21.57], [7.83, 2.04, 21.63], [1.27, 2.21, 21.65], [2.5, 6.37, 21.83], [4.4, 0.0, 21.89], [-1.47, 4.14, 21.89], [3.36, 1.92, 21.95], [4.59, 6.08, 22.13], [-1.97, 6.25, 22.15], [0.69, 4.26, 22.21], [4.56, 2.97, 23.42], [0.43, 7.3, 23.6], [0.98, 1.2, 23.5], [5.4, 0.91, 23.62], [7.5, 1.26, 23.62], [1.67, 5.49, 23.62], [4.95, 7.45, 23.83], [6.68, 3.37, 23.82], [3.78, 4.9, 23.87], [-1.65, 7.37, 23.91], [0.81, 4.2, 25.15], [3.54, 2.33, 25.27], [4.18, 0.18, 25.3], [6.66, 5.85, 25.54], [1.44, 2.06, 25.4], [4.45, 6.18, 25.5], [2.32, 6.63, 25.5], [-1.25, 3.91, 25.63], [8.13, 1.75, 25.65], [2.06, 0.06, 25.93], [1.84, 5.08, 26.81], [4.98, 7.51, 27.12], [4.98, 0.85, 27.14], [3.84, 4.76, 27.01], [4.51, 2.86, 27.24], [-1.81, 7.09, 27.27], [6.58, 3.17, 27.28], [1.32, 3.03, 27.47], [0.06, 5.92, 27.58], [7.05, 1.05, 27.41], [0.16, 5.9, 40.75], [-1.63, 6.82, 39.89], [-0.33, 7.28, 38.19], [-2.12, 8.2, 37.34], [0.16, 5.9, 35.64], [-1.63, 6.82, 34.79], [-0.32, 7.26, 33.06], [-2.1, 8.2, 32.18], [2.13, 0.37, 30.46], [-1.69, 6.86, 29.58], [1.14, 3.14, 40.75], [-0.66, 4.06, 39.89], [0.65, 4.52, 38.19], [-1.14, 5.44, 37.34], [1.14, 3.14, 35.64], [-0.65, 4.06, 34.79], [0.65, 4.51, 33.05], [-1.16, 5.43, 32.26], [0.17, 5.9, 29.46], [-0.63, 4.03, 29.75], [2.11, 0.38, 40.75], [0.32, 1.3, 39.89], [1.63, 1.75, 38.19], [-0.17, 2.67, 37.34], [2.11, 0.37, 35.64], [0.32, 1.29, 34.79], [1.62, 1.77, 33.06], [-0.2, 2.66, 32.3], [1.17, 3.03, 29.31], [0.31, 1.25, 29.68], [6.35, 4.98, 40.75], [4.55, 5.9, 39.89], [5.86, 6.36, 38.19], [4.07, 7.28, 37.34], [6.35, 4.98, 35.64], [4.56, 5.9, 34.79], [5.87, 6.36, 33.07], [4.07, 7.29, 32.23], [5.34, 7.72, 30.46], [4.55, 5.87, 29.89], [7.32, 2.22, 40.75], [5.53, 3.14, 39.89], [6.84, 3.6, 38.19], [5.04, 4.52, 37.34], [7.32, 2.21, 35.64], [5.53, 3.14, 34.79], [6.84, 3.6, 33.09], [5.05, 4.51, 32.25], [6.36, 4.97, 30.51], [5.52, 3.15, 29.86], [5.37, 7.74, 40.75], [6.51, 0.38, 39.89], [7.81, 0.83, 38.19], [6.02, 1.75, 37.34], [5.37, 7.74, 35.64], [6.51, 0.37, 34.79], [7.82, 0.84, 33.08], [6.02, 1.75, 32.23], [7.4, 2.26, 30.54], [6.53, 0.4, 29.76], [3.74, 4.06, 40.75], [1.95, 4.98, 39.89], [3.25, 5.44, 38.19], [1.46, 6.36, 37.34], [3.74, 4.06, 35.64], [1.95, 4.98, 34.79], [3.25, 5.43, 33.09], [1.5, 6.36, 32.28], [2.72, 6.78, 30.52], [1.99, 4.97, 29.64], [4.72, 1.3, 40.75], [2.92, 2.22, 39.89], [4.23, 2.68, 38.19], [2.44, 3.6, 37.34], [4.72, 1.29, 35.64], [2.93, 2.21, 34.79], [4.22, 2.67, 33.08], [2.47, 3.61, 32.29], [3.7, 4.05, 30.53], [2.97, 2.18, 29.72], [2.77, 6.82, 40.75], [0.97, 7.74, 39.89], [2.28, 8.2, 38.19], [3.41, 0.83, 37.34], [2.76, 6.82, 35.64], [0.97, 7.74, 34.79], [2.27, 8.19, 33.08], [3.4, 0.82, 32.2], [4.75, 1.3, 30.48], [0.96, 7.74, 29.79]], "relaxed_positions_A": [[5.24, 4.04, 7.25], [7.97, 2.08, 7.31], [1.26, 2.32, 7.55], [2.67, 6.65, 7.48], [1.46, 8.29, 7.66], [-1.46, 4.17, 7.67], [3.27, 1.74, 7.48], [4.65, 6.02, 7.84], [-2.01, 6.25, 7.78], [0.71, 4.32, 7.76], [4.57, 2.97, 8.99], [0.42, 7.23, 9.18], [0.98, 1.2, 9.27], [5.42, 0.96, 9.24], [7.53, 1.32, 9.33], [1.67, 5.47, 9.25], [4.9, 7.5, 9.48], [6.7, 3.36, 9.56], [3.73, 4.88, 9.48], [-1.68, 7.34, 9.57], [0.86, 4.14, 10.77], [3.62, 2.29, 10.83], [4.19, 0.14, 10.91], [6.53, 5.86, 11.08], [1.47, 2.06, 11.17], [4.38, 6.21, 11.14], [2.23, 6.55, 11.17], [-1.25, 4.0, 11.39], [8.11, 1.84, 11.4], [-0.83, 8.26, 11.46], [1.66, 5.04, 12.68], [5.01, 7.53, 12.75], [5.01, 0.75, 12.76], [3.89, 4.94, 12.82], [4.2, 2.83, 12.92], [-1.66, 6.97, 12.92], [6.29, 3.24, 13.02], [1.97, 2.9, 13.08], [-0.43, 5.16, 13.08], [7.13, 1.17, 13.16], [-0.69, 8.17, 14.39], [1.97, 6.18, 14.45], [4.2, 6.35, 14.47], [-0.43, 2.22, 14.65], [-1.47, 4.14, 14.71], [4.4, 0.0, 14.71], [6.29, 6.06, 14.78], [1.66, 1.93, 14.95], [3.89, 2.11, 14.97], [6.55, 0.11, 15.04], [-1.27, 7.11, 16.27], [6.29, 3.13, 16.34], [3.89, 5.39, 16.35], [-0.43, 5.05, 16.41], [1.66, 5.46, 16.51], [7.52, 1.31, 16.51], [1.97, 3.35, 16.61], [0.85, 7.53, 16.67], [0.85, 0.76, 16.67], [4.2, 3.25, 16.75], [3.78, 8.29, 17.98], [-2.24, 6.44, 18.04], [7.13, 4.28, 18.06], [3.62, 1.74, 18.24], [4.4, 6.22, 18.3], [1.47, 2.07, 18.3], [-0.69, 2.41, 18.36], [1.66, 8.15, 18.54], [2.24, 5.99, 18.56], [5.01, 4.15, 18.62], [7.52, 0.9, 19.85], [2.08, 3.39, 19.93], [-0.85, 4.9, 19.94], [0.96, 0.79, 20.0], [-1.66, 6.97, 20.1], [4.2, 2.83, 20.1], [0.43, 7.38, 20.19], [4.9, 7.04, 20.25], [5.43, 1.02, 20.26], [1.27, 5.32, 20.34], [5.17, 4.03, 21.57], [7.83, 2.04, 21.63], [1.27, 2.21, 21.65], [2.5, 6.37, 21.83], [4.4, 0.0, 21.89], [-1.47, 4.14, 21.89], [3.36, 1.92, 21.95], [4.59, 6.08, 22.13], [-1.97, 6.25, 22.15], [0.69, 4.26, 22.21], [4.56, 2.97, 23.43], [0.43, 7.3, 23.58], [0.98, 1.21, 23.5], [5.41, 0.91, 23.61], [7.5, 1.26, 23.63], [1.67, 5.5, 23.65], [4.94, 7.45, 23.81], [6.69, 3.37, 23.82], [3.78, 4.9, 23.85], [-1.65, 7.37, 23.93], [0.81, 4.21, 25.16], [3.56, 2.33, 25.26], [4.18, 0.18, 25.3], [6.65, 5.85, 25.53], [1.44, 2.07, 25.41], [4.45, 6.19, 25.52], [2.32, 6.64, 25.5], [-1.25, 3.91, 25.64], [8.13, 1.75, 25.65], [2.06, 0.06, 25.9], [1.8, 5.11, 26.85], [5.0, 7.5, 27.14], [4.98, 0.85, 27.15], [3.81, 4.76, 27.01], [4.51, 2.87, 27.24], [-1.78, 7.07, 27.28], [6.58, 3.17, 27.31], [1.32, 3.02, 27.46], [0.05, 5.93, 27.65], [7.05, 1.05, 27.42], [0.15, 5.88, 40.73], [-1.65, 6.8, 39.87], [-0.34, 7.26, 38.17], [-2.13, 8.18, 37.32], [0.15, 5.88, 35.62], [-1.64, 6.8, 34.77], [-0.34, 7.25, 33.01], [-2.11, 8.2, 32.16], [2.13, 0.35, 30.44], [-1.7, 6.85, 29.58], [1.12, 3.12, 40.73], [-0.67, 4.04, 39.87], [0.64, 4.5, 38.17], [-1.16, 5.42, 37.32], [1.12, 3.12, 35.62], [-0.67, 4.04, 34.77], [0.64, 4.5, 33.03], [-1.2, 5.41, 32.26], [0.18, 5.91, 29.58], [-0.61, 4.02, 29.81], [2.1, 0.36, 40.73], [0.31, 1.28, 39.87], [1.61, 1.74, 38.17], [-0.18, 2.66, 37.32], [2.1, 0.36, 35.62], [0.31, 1.28, 34.77], [1.61, 1.76, 33.03], [-0.21, 2.65, 32.3], [1.16, 3.03, 29.31], [0.3, 1.25, 29.66], [6.33, 4.96, 40.73], [4.54, 5.88, 39.87], [5.84, 6.34, 38.17], [4.05, 7.26, 37.32], [6.33, 4.96, 35.62], [4.54, 5.88, 34.77], [5.85, 6.35, 33.07], [4.05, 7.27, 32.2], [5.34, 7.72, 30.45], [4.56, 5.87, 29.89], [7.31, 2.2, 40.73], [5.52, 3.12, 39.87], [6.82, 3.58, 38.17], [5.03, 4.5, 37.32], [7.31, 2.2, 35.62], [5.52, 3.12, 34.77], [6.82, 3.58, 33.08], [5.03, 4.5, 32.23], [6.36, 4.97, 30.51], [5.51, 3.15, 29.88], [5.36, 7.73, 40.73], [6.49, 0.36, 39.87], [7.8, 0.82, 38.17], [6.0, 1.74, 37.32], [5.36, 7.72, 35.62], [6.49, 0.36, 34.77], [7.8, 0.82, 33.07], [6.01, 1.74, 32.21], [7.39, 2.24, 30.56], [6.53, 0.41, 29.78], [3.73, 4.04, 40.73], [1.93, 4.96, 39.87], [3.24, 5.42, 38.17], [1.45, 6.34, 37.32], [3.73, 4.04, 35.62], [1.94, 4.96, 34.77], [3.24, 5.43, 33.07], [1.48, 6.34, 32.24], [2.74, 6.79, 30.51], [2.01, 4.97, 29.64], [4.7, 1.28, 40.73], [2.91, 2.2, 39.87], [4.22, 2.66, 38.17], [2.42, 3.58, 37.32], [4.7, 1.28, 35.62], [2.91, 2.2, 34.77], [4.21, 2.66, 33.07], [2.45, 3.6, 32.26], [3.7, 4.04, 30.54], [2.97, 2.19, 29.72], [2.75, 6.81, 40.73], [0.96, 7.73, 39.87], [2.26, 8.18, 38.17], [3.4, 0.82, 37.32], [2.75, 6.8, 35.62], [0.96, 7.72, 34.77], [2.26, 8.18, 33.06], [3.38, 0.82, 32.18], [4.73, 1.28, 30.47], [0.99, 7.76, 29.78]], "largest_force_eV_per_A": 0.062}, "notes_on_the_results": {"warnings": ["The Fermi level has reached r²SCAN's own conduction band, whose carriers hold it back, so the barriers are less sure. The edges are read just behind the relaxed atoms.", "A negative barrier's size isn't reliable, since the edges were corrected after the charge had settled, and the k-mesh misses the band's extremum. It means that there is little or no barrier, and that the other is about the gap."]}, "run_times": ["structure search with the learned potential PET-MAD and D3 (210 atoms): 868 s on 16 vCPUs (AMD EPYC).", "r²SCAN+rVV10 potentials and edges of a bulk crystal in our DFT code (40 atoms): 42 s on 16 vCPUs (Intel Xeon).", "HSE06 band edges of a bulk crystal in our DFT code (40 atoms): 15 s on 60 vCPUs (AMD EPYC).", "r²SCAN+rVV10 relaxation of a slab in our DFT code, 5 runs (90 to 210 atoms): 45 to 650 s each on 16 vCPUs (AMD EPYC).", "r²SCAN+rVV10 single point of a slab in our DFT code, 2 runs (210 atoms): 194 to 232 s each on 60 vCPUs (AMD EPYC).", "r²SCAN+rVV10 single point of a slab in our DFT code, 3 runs (90 to 120 atoms): 99 to 139 s each on 16 vCPUs (AMD EPYC)."]}